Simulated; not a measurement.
{"formula": "Rb3KRe2O9", "space_group": "P6_3/mmc", "property": "phonon spectrum", "method": {"name": "harmonic phonons by finite displacements in r²SCAN", "program": "Our DFT code for the forces and phonopy 4.13 for the interpolation, with our own scripts for the force constants and sums", "known_error": "In our tests of r²SCAN, 11 of 136 crystals with a measured structure had an imaginary mode, and in 7 crystals whose lowest mode was at 20i to 73i cm⁻¹, VASP's lay within 9 cm⁻¹ of it."}, "notes": ["The force constants are from frozen waves at 4 distinct wavevectors, on a superlattice that is at least 12 Å across.", "The LO–TO splitting is from Born charges and ε∞ found by perturbation theory in our DFT code with r²SCAN.", "The zone's boundary is listed only where a wave doubles the cell.", "The dispersion's lines are in the reciprocal axes of the conventional cell, and run from Γ up to the wave that doubles the primitive cell. A point with * is interpolated, which is least sure for the lowest branches, and can make a real mode imaginary. At ζ = 0 the longitudinal modes have their shift for that direction. A mode with * that lies below the lowest calculated one may be the interpolation's own error.", "A negative frequency is an imaginary one.", "The values leave out spin–orbit coupling.", "The remaining notes are on the crystal's structure and ground state.", "The gap in r²SCAN is typically 20 to 30% too narrow, by our tests."], "caution": "Some of these results are doubtful; see the notes after them.", "structure": {"cell": {"a": 6.265, "c": 15.621}, "sites": [["Rb", "2b", 0, 0, 0.25], ["Rb", "4f", "1/3", "2/3", 0.1244], ["K", "2a", 0, 0, 0], ["Re", "4f", "1/3", "2/3", 0.6569], ["O", "6h", 0.5357, 0.0714, 0.25], ["O", "12k", 0.1882, 0.3764, 0.6064]], "relaxed_in": "r²SCAN", "starting_structure": "a guess, made by putting other elements into another crystal's structure, and relaxing or resizing it with learned potentials"}, "values": {"has_imaginary_modes": true, "most_imaginary_frequency_cm-1": -128, "most_imaginary_at": "M", "highest_frequency_cm-1": 929, "optical_frequencies_at_gamma_cm-1": [-126, -126, -125, -125, 31, 31, 32, 32, 41, 47, 47, 49, 49, 54, 58, 65, 71, 72, 75, 79, 79, 83, 83, 84, 84, 86, 86, 89, 89, 90, 90, 90, 92, 149, 149, 156, 156, 162, 162, 174, 179, 189, 189, 195, 195, 220, 230, 322, 322, 325, 325, 328, 328, 333, 333, 341, 369, 369, 372, 385, 385, 385, 385, 496, 496, 496, 496, 519, 519, 519, 519, 594, 650, 651, 651, 829, 829, 833, 833, 836, 836, 840, 840, 897, 924, 929, 929], "frequencies_at_zone_boundary_cm-1": {"M": [-128, -127, -123, -111, 28, 40, 47, 50, 51, 51, 54, 58, 58, 60, 62, 63, 64, 65, 71, 71, 73, 73, 78, 80, 82, 82, 86, 87, 89, 90, 92, 93, 95, 96, 97, 101, 149, 154, 159, 159, 164, 177, 177, 181, 190, 195, 201, 204, 219, 224, 318, 321, 325, 327, 328, 329, 330, 332, 349, 354, 357, 358, 391, 391, 429, 429, 496, 496, 500, 501, 517, 517, 539, 541, 575, 583, 639, 639, 829, 834, 836, 841, 844, 863, 875, 895, 899, 899, 921, 923], "L": [-126, -126, -120, -120, 41, 41, 44, 44, 50, 50, 55, 55, 62, 62, 62, 62, 64, 64, 72, 72, 73, 73, 79, 79, 83, 83, 85, 85, 92, 92, 92, 92, 95, 95, 99, 99, 154, 154, 157, 157, 172, 172, 177, 177, 193, 193, 203, 203, 221, 221, 319, 319, 327, 327, 327, 327, 333, 333, 351, 351, 358, 358, 391, 391, 429, 429, 496, 496, 500, 500, 517, 517, 540, 540, 579, 579, 639, 639, 831, 831, 840, 840, 851, 851, 887, 887, 900, 900, 922, 922], "A": [-126, -126, -126, -126, 24, 24, 24, 24, 25, 25, 36, 36, 48, 48, 48, 48, 62, 62, 66, 66, 73, 73, 81, 81, 81, 81, 85, 85, 85, 85, 90, 90, 90, 90, 91, 91, 152, 152, 152, 152, 162, 162, 183, 183, 192, 192, 192, 192, 226, 226, 323, 323, 323, 323, 331, 331, 331, 331, 369, 369, 373, 373, 385, 385, 385, 385, 496, 496, 496, 496, 519, 519, 519, 519, 650, 650, 651, 651, 831, 831, 831, 831, 839, 839, 839, 839, 924, 924, 929, 929]}, "dispersion_cm-1": {"(ζ, 0, 0)": {"ζ = 0": [-126, -126, -125, -125, 0, 0, 0, 31, 31, 32, 32, 41, 47, 47, 49, 49, 54, 58, 65, 71, 72, 75, 79, 81, 83, 83, 84, 84, 86, 86, 89, 90, 90, 90, 92, 110, 149, 156, 156, 162, 162, 167, 174, 179, 189, 189, 195, 196, 220, 230, 322, 325, 325, 325, 328, 328, 333, 333, 341, 369, 369, 372, 385, 385, 385, 412, 496, 496, 496, 496, 519, 519, 519, 528, 594, 650, 651, 651, 829, 829, 833, 833, 836, 836, 840, 897, 897, 924, 929, 929], "ζ = 1/4*": [-127, -126, -124, -119, 19, 27, 37, 39, 49, 49, 50, 51, 52, 53, 55, 56, 57, 69, 72, 73, 75, 76, 76, 78, 80, 81, 82, 83, 84, 85, 89, 91, 91, 93, 96, 108, 149, 157, 158, 161, 166, 170, 170, 180, 189, 195, 197, 199, 221, 225, 320, 323, 326, 327, 327, 329, 331, 332, 344, 358, 363, 364, 388, 388, 416, 422, 496, 496, 498, 499, 518, 518, 529, 535, 584, 609, 645, 645, 829, 834, 836, 837, 841, 851, 858, 895, 898, 913, 924, 926], "ζ = 1/2": [-128, -127, -123, -111, 28, 40, 47, 50, 51, 51, 54, 58, 58, 60, 62, 63, 64, 65, 71, 71, 73, 73, 78, 80, 82, 82, 86, 87, 89, 90, 92, 93, 95, 96, 97, 101, 149, 154, 159, 159, 164, 177, 177, 181, 190, 195, 201, 204, 219, 224, 318, 321, 325, 327, 328, 329, 330, 332, 349, 354, 357, 358, 391, 391, 429, 429, 496, 496, 500, 501, 517, 517, 539, 541, 575, 583, 639, 639, 829, 834, 836, 841, 844, 863, 875, 895, 899, 899, 921, 923]}, "(ζ, ζ, 0)": {"ζ = 0": [-126, -126, -125, -125, 0, 0, 0, 31, 31, 32, 32, 41, 47, 47, 49, 49, 54, 58, 65, 71, 72, 75, 79, 81, 83, 83, 84, 84, 86, 86, 89, 90, 90, 90, 92, 110, 149, 156, 156, 162, 162, 167, 174, 179, 189, 189, 195, 196, 220, 230, 322, 325, 325, 325, 328, 328, 333, 333, 341, 369, 369, 372, 385, 385, 385, 412, 496, 496, 496, 496, 519, 519, 519, 528, 594, 650, 651, 651, 829, 829, 833, 833, 836, 836, 840, 897, 897, 924, 929, 929], "ζ = 1/3*": [-134, -122, -116, -116, 45, 45, 54, 56, 56, 56, 57, 58, 58, 64, 64, 65, 65, 65, 68, 68, 69, 69, 78, 78, 79, 79, 87, 87, 89, 93, 94, 94, 94, 97, 97, 100, 152, 152, 159, 159, 163, 181, 181, 181, 193, 193, 201, 204, 221, 221, 318, 320, 325, 328, 328, 330, 331, 331, 351, 351, 357, 357, 409, 410, 414, 414, 496, 498, 500, 500, 513, 514, 546, 546, 575, 575, 638, 638, 834, 834, 841, 841, 843, 863, 879, 894, 894, 900, 920, 920], "ζ = 1/2": [-128, -127, -123, -111, 28, 40, 47, 50, 51, 51, 54, 58, 58, 60, 62, 63, 64, 65, 71, 71, 73, 73, 78, 80, 82, 82, 86, 87, 89, 90, 92, 93, 95, 96, 97, 101, 149, 154, 159, 159, 164, 177, 177, 181, 190, 195, 201, 204, 219, 224, 318, 321, 325, 327, 328, 329, 330, 332, 349, 354, 357, 358, 391, 391, 429, 429, 496, 496, 500, 501, 517, 517, 539, 541, 575, 583, 639, 639, 829, 834, 836, 841, 844, 863, 875, 895, 899, 899, 921, 923]}, "(0, 0, ζ)": {"ζ = 0": [-126, -126, -125, -125, 0, 0, 0, 31, 31, 32, 32, 41, 47, 47, 49, 49, 58, 64, 65, 71, 72, 75, 79, 79, 83, 83, 84, 84, 86, 86, 89, 89, 90, 90, 91, 92, 149, 149, 156, 156, 162, 162, 174, 189, 189, 193, 195, 195, 220, 230, 322, 322, 325, 325, 328, 328, 333, 333, 369, 369, 372, 373, 385, 385, 385, 385, 496, 496, 496, 496, 519, 519, 519, 519, 650, 651, 651, 651, 829, 829, 833, 833, 836, 836, 840, 840, 924, 924, 929, 929], "ζ = 1/4*": [-126, -126, -125, -125, 13, 13, 14, 30, 30, 30, 32, 39, 47, 47, 49, 49, 59, 64, 64, 70, 72, 75, 80, 80, 82, 82, 84, 84, 86, 86, 89, 89, 90, 90, 91, 91, 150, 150, 155, 155, 162, 162, 176, 190, 190, 190, 194, 194, 222, 229, 323, 323, 324, 324, 329, 329, 332, 332, 369, 369, 372, 373, 385, 385, 385, 385, 496, 496, 496, 496, 519, 519, 519, 519, 650, 651, 651, 651, 830, 830, 832, 832, 837, 837, 840, 840, 924, 924, 929, 929], "ζ = 1/2": [-126, -126, -126, -126, 24, 24, 24, 24, 25, 25, 36, 36, 48, 48, 48, 48, 62, 62, 66, 66, 73, 73, 81, 81, 81, 81, 85, 85, 85, 85, 90, 90, 90, 90, 91, 91, 152, 152, 152, 152, 162, 162, 183, 183, 192, 192, 192, 192, 226, 226, 323, 323, 323, 323, 331, 331, 331, 331, 369, 369, 373, 373, 385, 385, 385, 385, 496, 496, 496, 496, 519, 519, 519, 519, 650, 650, 651, 651, 831, 831, 831, 831, 839, 839, 839, 839, 924, 924, 929, 929]}}, "density_of_states": {"bin_width_cm-1": 50, "percent_of_modes": [6, 29, 1, 12, 4, 0, 10, 6, 2, 4, 5, 2, 3, 0, 0, 0, 6, 4, 4], "percent_imaginary": 4.4}, "mean_frequency_cm-1": null, "zero_point_energy_meV_per_atom": null, "vibrational_entropy_J_per_K_mol_atoms": null, "isochoric_heat_capacity_J_per_K_mol_atoms": null}, "ground_state": {"method": "r²SCAN", "program": "our DFT code", "energy_above_hull_meV_per_atom": 0, "magnetic_order": "none"}, "notes_on_the_results": {"notes": ["There are imaginary modes at 4 of the 4 wavevectors that were calculated. The lowest calculated mode is 128i cm⁻¹ at M. It has 59% of its kinetic energy on O and 36% on Re. O moves furthest. So the crystal would distort at 0 K, unless zero-point motion prevents it. Heat can make such a structure stable, which harmonic phonons can't show.", "The optical frequencies at Γ are without the shift of the longitudinal modes, which takes none above the highest.", "The sums over the modes don't count as values, since they need every mode to be real. With every imaginary mode, which is 4.4% of all, taken as a real one of the same size, the sums over the zone give a mean frequency of 310 cm⁻¹, a zero-point energy of 57.7 meV per atom, and at 298 K an entropy of 29.0 and a heat capacity of 19.8 J/(K·mol of atoms). The lowest gap in the spectrum runs from 110 to 149 cm⁻¹."]}, "run_times": {"this_property": ["Our DFT code, r²SCAN single point (30 atoms, 72 k-points): 18 s on 4 vCPUs (AMD EPYC).", "Our DFT code, r²SCAN single point, 49 runs: from 13 s (30 atoms, 72 k-points) to 3.1 min (60 atoms, 36 k-points) on 16 vCPUs, summing to 35 min.", "Our DFT code, r²SCAN DFPT permittivity and Born charges with their ground state (30 atoms, 50 k-points, further k-points of its own for the field's response): 26 s on 16 vCPUs (Intel Xeon).", "phonopy, phonon spectrum and thermal properties from given force constants (30 atoms): 4 s on 4 vCPUs (AMD EPYC).", "phonopy, phonon density of states from given force constants (30 atoms): 3 s on 4 vCPUs (AMD EPYC).", "phonopy, phonon dispersion from given force constants (30 atoms): 2 s on 4 vCPUs (AMD EPYC).", "Together these used 9.5 vCPU-hours."]}}